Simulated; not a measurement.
{"material": "amorphous Si₆₆Al₂₂Y₁₂ oxynitride with 11% N", "family": "silicate, aluminate and oxynitride glasses", "design": {"Al": 22, "Mg": 0, "Sr": 0, "La": 0, "Y": 12, "Sc": 0, "Ta": 0, "Ti": 0, "nitrogen": 11}, "nominal_atomic_percent": {"Si": 24.14, "Al": 8.04, "Y": 4.39, "O": 56.45, "N": 6.98}, "method": "One small cell of this glass, which a learned potential quenched from the melt. r²SCAN in the DFT code relaxed the atoms without spin, in a cell whose volume the potential had set, and HSE06 was run on the result. A gap lies between a cell's highest filled and lowest empty levels at Γ, so tail and defect states count. The formation energy is from the elements' crystals and O₂ and N₂ molecules, with no correction. The quench is many orders of magnitude faster than any real melt's, and the glass has no hydrogen or pores, so a deposited film may be denser or lighter. This composition may crystallise, unmix or lose nitrogen when it is really melted.", "check_against_measurements": "None of these values has been checked against measurements.", "atoms_in_the_cell": {"Al": 6, "N": 6, "O": 46, "Si": 20, "Y": 4}, "shows_crystalline_order": false, "formation_energy_ev_per_atom": -2.821, "r2scan_gap_ev": 3.731, "hse06_gap_ev": 4.653, "relaxation": {"converged": true, "steps": 12, "energy_change_ev": -0.185, "largest_force_left_ev_per_angstrom": 0.03}, "structure_from_the_learned_potential": {"cubic_cell_side_angstrom": 10.383, "positions_angstrom": {"Al": [[6.668, 8.659, 9.163], [4.973, 2.621, 5.386], [9.42, 3.526, 8.371], [9.94, 9.133, 3.133], [7.205, 9.198, 3.83], [8.455, 6.278, 3.232]], "N": [[7.846, 2.58, 8.516], [7.478, 5.784, 5.95], [2.795, 7.825, 9.449], [5.287, 3.116, 9.765], [7.331, 10.131, 8.246], [4.932, 6.139, 6.003]], "O": [[6.76, 5.898, 3.32], [1.052, 6.168, 7.989], [1.503, 6.624, 5.482], [3.321, 8.327, 4.437], [1.773, 0.026, 8.817], [9.532, 0.275, 9.702], [5.639, 8.295, 3.751], [9.135, 8.542, 6.891], [0.961, 1.355, 5.038], [2.178, 8.775, 6.745], [8.976, 5.878, 1.575], [0.317, 2.365, 8.659], [5.188, 2.0, 1.894], [9.067, 0.727, 6.35], [8.534, 8.048, 3.443], [4.443, 5.671, 0.116], [4.285, 9.544, 7.91], [5.512, 7.96, 10.304], [9.52, 5.445, 4.358], [6.361, 7.541, 7.822], [10.125, 9.138, 1.423], [6.744, 0.089, 2.777], [9.234, 0.2, 3.78], [3.277, 4.424, 8.458], [9.265, 4.792, 9.657], [3.214, 2.916, 5.422], [5.052, 1.125, 4.51], [2.9, 3.577, 0.636], [3.727, 7.582, 1.797], [6.465, 4.971, 8.366], [1.098, 3.958, 4.948], [7.061, 1.173, 0.205], [7.113, 3.75, 1.131], [8.068, 8.286, 10.216], [5.517, 2.753, 7.028], [0.152, 8.209, 9.362], [4.107, 10.074, 2.54], [0.359, 3.831, 1.399], [9.714, 4.26, 6.765], [5.696, 3.926, 4.54], [0.985, 6.103, 0.307], [9.168, 2.715, 4.6], [1.252, 1.481, 0.588], [7.059, 9.483, 5.592], [0.788, 8.798, 4.276], [2.079, 2.514, 2.916]], "Si": [[10.109, 5.12, 0.647], [0.719, 1.068, 9.488], [9.702, 1.194, 4.936], [2.764, 9.201, 8.268], [6.3, 6.069, 7.103], [7.876, 1.023, 9.193], [5.303, 0.77, 2.945], [9.521, 8.979, 10.346], [6.202, 2.496, 0.726], [8.166, 9.802, 6.784], [9.846, 4.063, 5.136], [6.268, 3.267, 8.33], [1.876, 8.158, 5.23], [6.217, 5.411, 4.808], [1.903, 2.586, 4.522], [4.195, 8.536, 3.031], [1.669, 2.851, 1.374], [1.261, 7.002, 9.346], [3.913, 4.169, 9.895], [4.052, 7.313, 0.187]], "Y": [[2.739, 5.079, 6.53], [9.744, 6.612, 6.496], [5.048, 8.584, 6.115], [7.008, 5.632, 0.302]]}}, "structure_relaxed_by_dft": {"cubic_cell_side_angstrom": 10.383, "positions_angstrom": {"Al": [[6.621, 8.706, 9.173], [5.009, 2.605, 5.421], [9.427, 3.525, 8.362], [9.939, 9.112, 3.114], [7.184, 9.149, 3.803], [8.43, 6.243, 3.239]], "N": [[7.854, 2.591, 8.542], [7.472, 5.957, 5.883], [2.756, 7.829, 9.417], [5.425, 3.303, 9.877], [7.321, 10.142, 8.192], [4.914, 6.093, 6.007]], "O": [[6.732, 5.85, 3.266], [1.01, 6.151, 7.989], [1.53, 6.593, 5.468], [3.306, 8.348, 4.455], [1.749, 0.031, 8.809], [9.537, 0.31, 9.712], [5.606, 8.272, 3.755], [9.141, 8.532, 6.869], [0.992, 1.335, 4.981], [2.13, 8.76, 6.744], [8.962, 5.838, 1.574], [0.345, 2.394, 8.657], [5.169, 1.967, 1.909], [9.092, 0.707, 6.317], [8.532, 8.017, 3.427], [4.488, 5.773, 0.13], [4.241, 9.586, 7.871], [5.38, 8.214, 10.301], [9.516, 5.396, 4.335], [6.294, 7.563, 7.84], [10.148, 9.117, 1.405], [6.73, 0.063, 2.779], [9.247, 0.185, 3.745], [3.348, 4.483, 8.498], [9.247, 4.756, 9.689], [3.243, 2.944, 5.401], [5.058, 1.111, 4.534], [2.936, 3.638, 0.648], [3.667, 7.608, 1.798], [6.527, 4.988, 8.305], [1.088, 3.927, 4.985], [6.969, 1.078, 0.138], [7.282, 3.504, 1.316], [8.028, 8.396, 10.223], [5.486, 2.738, 7.094], [0.095, 8.188, 9.349], [4.088, 10.076, 2.571], [0.388, 3.832, 1.392], [9.647, 4.261, 6.75], [5.803, 3.884, 4.596], [0.973, 6.102, 0.294], [9.172, 2.684, 4.595], [1.315, 1.512, 0.568], [7.069, 9.465, 5.562], [0.755, 8.752, 4.29], [2.12, 2.545, 2.914]], "Si": [[10.118, 5.113, 0.654], [0.731, 1.093, 9.491], [9.729, 1.17, 4.9], [2.739, 9.208, 8.247], [6.307, 6.119, 7.079], [7.859, 1.012, 9.16], [5.295, 0.744, 2.974], [9.505, 9.003, 10.34], [6.235, 2.409, 0.782], [8.178, 9.79, 6.748], [9.838, 4.033, 5.137], [6.292, 3.304, 8.334], [1.868, 8.14, 5.233], [6.217, 5.418, 4.795], [1.925, 2.593, 4.524], [4.167, 8.536, 3.035], [1.712, 2.876, 1.374], [1.222, 7.005, 9.335], [3.958, 4.264, 9.939], [4.025, 7.413, 0.183]], "Y": [[2.765, 5.077, 6.551], [9.737, 6.617, 6.44], [5.048, 8.6, 6.1], [6.997, 5.3, 0.387]]}}, "run_times": ["a learned potential's quench at 7 K/ps in LAMMPS, 4 melts to a run, 4 runs (399 to 402 atoms): 3,777 to 5,844 s each on 4 vCPUs (AMD EPYC).", "a learned potential's quench of 6 small cells in LAMMPS (82 atoms): 241 s on 4 vCPUs (AMD EPYC).", "r²SCAN relaxation, 6 runs (77 to 82 atoms): 23 to 87 s each on 16 vCPUs (AMD EPYC, Intel Xeon).", "r²SCAN single point, 6 runs (77 to 82 atoms): 6 to 14 s each on 16 vCPUs (AMD EPYC, Intel Xeon).", "HSE06 single point, 6 runs (77 to 82 atoms): 13 to 30 s each on 16 vCPUs (AMD EPYC, Intel Xeon)."]}